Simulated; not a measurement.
{"material": "I4₁/amd Sn(100) on P3m1 CuScS₂(11-20)", "family": "metals on semiconductors and insulators", "design": {"substrate": "CuScS2", "film": "Sn", "fit": 1}, "method": "One abrupt interface between two stoichiometric slabs in vacuum, at 0 K, with the film strained to the substrate. Indices are on the axes of each space group's standard setting. Each crystal was relaxed beforehand in r²SCAN+rVV10 in VASP. The learned potential PET-MAD ranked its faces and endings, and with D3 chose the arrangement, and but for magnetic metals and some other magnets set the film's thinning and inner displacements and each slab's far face, which DFT holds as they are. r²SCAN+rVV10 in our DFT code (PAW, 480 eV, dipole correction) relaxed up to 6 Å on each side of the interface, and the same atoms of each slab alone, for up to three pairs of endings. The values are those of the pair with the highest work of separation less the cost of its two cuts, which is the potential's less what the bare slabs gain in DFT. Band edges are those of the unstrained bulk crystals in HSE06, plus any spin–orbit shift from r²SCAN in VASP, lined up by the atoms' potentials in each slab's middle, and followed to the interface along any field there.", "check_against_measurements": {"summary": "The barriers were compared with published measurements on 249 pairs, whatever face was measured and with a pair's two barriers related by its measured gap, and were 0.45 eV off for electrons and 0.53 for holes (root mean square), with the largest misses on wide gaps. Their differences between two substrates under one metal beat predicting none, though for electrons only narrowly without the gaps of over 5 eV, but those between two metals on one substrate didn't: they were 0.44 eV off against 0.38, though 70% of those measured at 0.2 eV or more had the right sign. The works were compared with those of 62 pairs, mostly from liquid drops on ceramics or glass and then raised by 28% (the median by which the solid metals' calculated surface energies exceed their liquids' measured surface tensions), and were 0.76 J/m² too high on average, most of all on nitrides, SiC and diamond, and their differences were worse than predicting none (1.04 against 0.54 J/m²). The dipole is unchecked. Where two metals' barriers were calculated to differ by 0.65 eV or more, the measured difference was typically a third of that, so a ranking of metals is the calculation's, and may not hold in real contacts. The 25 electron barriers that were calculated at 0.6 eV or less, with 1.5 eV or more for holes, were 0.5 eV too low on average. About a fifth of the library was added after this comparison: most of its magnets, ordered alloys and semimetals, every crystal of over 24 atoms, and those with Pr, Nd or a noble gas. Eleven electron barriers with those metals, seven of them Cr's, were then 0.77 eV off, or 0.43 without Cr on BN, which was 2.2 eV too low. Three more were stopped unfinished.", "properties": {"electron barrier": {"bar": "missed, with an error in a change of substrate of 0.63 eV, against a bar of 0.40 and 1.31 for predicting no change", "least_change_taken_as_resolved": "0.65 eV"}, "hole barrier": {"bar": "missed, with an error in a change of substrate of 0.80 eV, against a bar of 0.40 and 1.71 for predicting no change", "least_change_taken_as_resolved": "0.8 eV"}}, "failed": {"a barrier's change between two metals on one substrate": "an error of 0.44 eV, against a bar of 0.40 and 0.38 for predicting no change", "work of separation": "an error in a change of 1.04 J/m², against a bar of 0.45 and 0.54 for predicting no change"}}, "known_limit": "Against measurements of liquid metals on crystals with a gap, this method's works of separation did worse than predicting no change. They are those of ideal, clean faces, and can be many times the measured ones, above all on diamond, SiC and nitrides.", "warnings": ["Nothing tests how far the two crystals would react in time, or whether this interface could be grown. Other faces, endings or oxygen contents can give very different values."], "caution": "Some of these results are doubtful; see the notes after them.", "substrate": {"formula": "CuScS2", "space_group": "P3m1", "lattice_lengths_A": [3.725, 3.725, 5.982], "face": "(11-20)", "cells_in_the_ending": 1, "outer_planes_before_relaxing": "CuScS₂, CuScS₂ at 1.9 Å", "on_the_relaxed_bare_face": "each element's outermost atom lies at a depth of 0.0 Å for S, 0.4 Å for Sc and 0.6 Å for Cu", "hse06_gap_eV": 1.85, "r2scan_rvv10_gap_without_spin_orbit_coupling_eV": 1.05, "spin_orbit_coupling_included": true, "bare_ionisation_energy_eV": 5.46, "bare_electron_affinity_eV": 3.61}, "film": {"formula": "Sn", "space_group": "I4_1/amd", "lattice_lengths_A": [5.836, 5.836, 3.185], "face": "(100)", "cells_in_the_ending": 1, "outer_planes_before_relaxing": "Sn₂, Sn₂ at 2.9 Å", "note": "The lattice lengths are the unstrained crystal's, and the bare levels the strained film's.", "bare_work_function_eV": 4.15}, "fit": "2 cells of Sn(100) on 1 of CuScS₂(11-20), with [010] along [0001], in 38.6 Å² and 64 atoms; the film is strained by +2.5% and +1.3% in the plane and −2.4% along its normal", "values": {"electron_barrier_eV": 0.73, "hole_barrier_eV": 1.12, "work_of_separation_J_per_m2": 0.75, "shortest_distance_across_A": 2.66, "interface_dipole_eV": -0.19}, "standard_errors": {}, "definitions": {"electron_barrier_eV": "The substrate's conduction edge less the Fermi level.", "hole_barrier_eV": "The Fermi level less the substrate's valence edge.", "work_of_separation_J_per_m2": "The energy to part the interface into two relaxed slabs, with the film still strained.", "shortest_distance_across_A": "The shortest distance between an atom of the substrate and one of the film.", "interface_dipole_eV": "How far joining raises the film's levels against the substrate's, from where a common vacuum level puts them."}, "search": ["the learned potential PET-MAD, with D3's dispersion, relaxed 32 placings, and has a work of separation of 0.70 J/m² for this one", "CuScS₂ ends, before relaxing and in one cell of its face, in CuScS₂, CuScS₂ at 1.9 Å", "Sn ends, before relaxing and in one cell of its face, in Sn₂, Sn₂ at 2.9 Å"], "other_endings": [], "bonding": "shortest distance across 2.66 Å (Sn–S, the film's atom first); contacts within 1.17 times their covalent radii and 0.7 Å of both atoms' shortest: Sn–S 2.6 per nm² at 2.66 Å, Sn–Cu 5.2 per nm² at 2.74–2.93 Å, Sn–Sc 5.2 per nm² at 3.11–3.14 Å", "structure": {"cell_A": [[5.982, 0.0, 0.0], [0.0, 6.451, 0.0], [0.0, 0.0, 44.8]], "symbols": "Cu Sc S S Cu Sc S S Cu Sc S S Cu Sc S S Cu Sc S S Cu Sc S S Cu Sc S S Cu Sc S S Cu Sc S S Cu Sc S S Cu Sc S S Cu Sc S S Sn Sn Sn Sn Sn Sn Sn Sn Sn Sn Sn Sn Sn Sn Sn Sn", "substrate_atoms": 48, "positions_from_the_learned_potential_A": [[0.23, 3.69, 7.3], [3.54, 1.04, 7.09], [2.24, 3.06, 6.64], [4.95, 5.47, 6.71], [5.87, 6.39, 8.59], [3.5, 4.26, 8.47], [2.14, 6.4, 8.73], [5.12, 2.17, 8.64], [5.95, 3.25, 10.53], [3.54, 1.07, 10.57], [2.21, 3.23, 10.49], [5.05, 5.38, 10.52], [5.91, 0.0, 12.37], [3.53, 4.3, 12.37], [2.18, 0.0, 12.37], [5.08, 2.15, 12.37], [5.91, 3.23, 14.23], [3.53, 1.08, 14.23], [2.18, 3.23, 14.23], [5.08, 5.38, 14.23], [5.91, 0.0, 16.09], [3.53, 4.3, 16.09], [2.18, 0.0, 16.09], [5.08, 2.15, 16.09], [5.91, 3.23, 17.95], [3.53, 1.08, 17.95], [2.18, 3.23, 17.95], [5.08, 5.38, 17.95], [5.91, 0.0, 19.82], [3.53, 4.3, 19.82], [2.18, 0.0, 19.82], [5.08, 2.15, 19.82], [5.91, 3.23, 21.68], [3.53, 1.08, 21.68], [2.18, 3.23, 21.68], [5.08, 5.38, 21.68], [5.93, 0.01, 23.52], [3.53, 4.3, 23.5], [2.19, 6.45, 23.54], [5.08, 2.15, 23.53], [5.94, 3.23, 25.39], [3.54, 1.09, 25.43], [2.2, 3.23, 25.4], [5.11, 5.39, 25.4], [5.84, 6.37, 27.39], [3.63, 4.29, 27.13], [2.17, 6.4, 27.27], [5.06, 2.16, 27.18], [5.33, 2.67, 38.16], [2.34, 5.87, 38.16], [2.35, 0.92, 35.48], [5.34, 1.17, 35.48], [5.35, 2.57, 32.77], [2.34, 6.01, 32.59], [2.43, 0.84, 29.71], [5.4, 1.53, 29.85], [5.33, 5.9, 38.16], [2.34, 2.64, 38.16], [2.35, 4.15, 35.48], [5.34, 4.39, 35.48], [5.32, 5.73, 32.44], [2.36, 2.79, 32.61], [2.32, 3.98, 29.92], [5.43, 4.88, 29.6]], "relaxed_positions_A": [[0.23, 3.69, 7.3], [3.54, 1.04, 7.09], [2.24, 3.06, 6.64], [4.95, 5.47, 6.71], [5.87, 6.39, 8.59], [3.5, 4.26, 8.47], [2.14, 6.4, 8.73], [5.12, 2.17, 8.64], [5.95, 3.25, 10.53], [3.54, 1.07, 10.57], [2.21, 3.23, 10.49], [5.05, 5.38, 10.52], [5.91, 0.0, 12.37], [3.53, 4.3, 12.37], [2.18, 0.0, 12.37], [5.08, 2.15, 12.37], [5.91, 3.23, 14.23], [3.53, 1.08, 14.23], [2.18, 3.23, 14.23], [5.08, 5.38, 14.23], [5.91, 0.0, 16.09], [3.53, 4.3, 16.09], [2.18, 0.0, 16.09], [5.08, 2.15, 16.09], [5.91, 3.23, 17.95], [3.53, 1.08, 17.95], [2.18, 3.23, 17.95], [5.08, 5.38, 17.95], [5.91, 0.0, 19.82], [3.53, 4.3, 19.82], [2.18, 0.0, 19.82], [5.08, 2.15, 19.82], [5.91, 3.23, 21.68], [3.53, 1.08, 21.68], [2.18, 3.23, 21.68], [5.08, 5.38, 21.68], [5.92, 0.0, 23.54], [3.54, 4.3, 23.51], [2.19, 6.44, 23.53], [5.08, 2.15, 23.53], [5.91, 3.23, 25.4], [3.53, 1.08, 25.43], [2.17, 3.23, 25.38], [5.11, 5.4, 25.42], [5.83, 6.38, 27.41], [3.6, 4.28, 27.11], [2.15, 6.39, 27.25], [5.03, 2.15, 27.18], [5.36, 2.71, 38.1], [2.37, 5.91, 38.1], [2.37, 0.97, 35.42], [5.36, 1.21, 35.42], [5.37, 2.65, 32.74], [2.35, 6.04, 32.58], [2.43, 0.97, 29.69], [5.41, 1.37, 29.93], [5.36, 5.94, 38.1], [2.37, 2.68, 38.1], [2.37, 4.19, 35.42], [5.36, 4.43, 35.42], [5.34, 5.74, 32.46], [2.38, 2.77, 32.59], [2.34, 4.02, 29.94], [5.45, 4.78, 29.61]], "largest_force_eV_per_A": 0.057}, "notes_on_the_results": {"warnings": ["In the joined cell, through much of the slab of Sn, some distances between neighbours have changed by about 0.4 Å beyond any strain, so it may no longer have the structure that is named."]}, "run_times": ["structure search with the learned potential PET-MAD and D3 (64 atoms): 133 s on 16 vCPUs (AMD EPYC).", "r²SCAN+rVV10 potentials and edges of a bulk crystal in our DFT code (4 atoms): 6 s on 16 vCPUs (AMD EPYC).", "HSE06 band edges of a bulk crystal in our DFT code (4 atoms): 11 s on 16 vCPUs (Intel Xeon).", "r²SCAN+rVV10 relaxation of a slab in our DFT code, 3 runs (16 to 64 atoms): 73 to 284 s each on 16 vCPUs (Intel Xeon).", "r²SCAN+rVV10 single point of a slab in our DFT code, 3 runs (16 to 64 atoms): 35 to 189 s each on 16 vCPUs (Intel Xeon)."]}